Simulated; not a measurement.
{"property": "local vibrational modes of a defect", "host": "zinc-blende GaAs", "formula": "GaAs", "defect": "Be on a site of Ga paired with Te on a site of As", "symbol": "Be_Ga–Te_As", "charge": "0", "space_group_of_the_host": "F-43m", "series": ["Local modes of Be on a site of Ga paired with another defect, in zinc-blende GaAs", "Local modes of Be_Ga–Te_As in zinc-blende GaAs, by charge", "Local modes of Be_Ga–Te_As(0) across hosts"], "method": "Every value is calculated by DFT, and not measured, in the plane-wave PAW program VASP 6.6.1, and is in the meta-GGA r²SCAN unless it's under another method's name. The cell has 64 sites, on the lattice of r²SCAN in our DFT code, with a shifted 2×2×2 k-mesh, a cutoff of 500 eV and the PAW files As_GW, Be, Ga_d_GW and Te_GW. Each run began with a rough one in PBEsol. The form and spin that it starts from were the lowest at this charge in HSE06, in a search of many sites, shapes and spins in our DFT code, on an earlier build, in which this charge is stable for some Fermi levels. That leaves out states whose carrier spreads into the host's bands. Such a search misses a lower form in about 4% of cases. r²SCAN relaxed that start, and moved the light atom (Be#1) by ±0.02 Å along three axes. The other force constants began as the perfect supercell's in r²SCAN, with guessed springs for new bonds. Those that a local mode needs were then calculated, by further moves along it, until at least 95% of it lay along calculated moves. That analysis is by our own code. To compare methods, r²SCAN, the screened hybrid HSE06 and the GGAs PBEsol and RPBE were each set to relax the defect in a cell of 64 sites with one k-point, and to move it there along the highest of those modes, up to three (only the highest of a degenerate set), allowing for a small change in their shape. All keep that one lattice. Each method's own would change its values. There is no dispersion term, spin–orbit coupling, temperature or zero-point expansion of the lattice.", "lab_check": "For modes of heavier atoms, r²SCAN passed a check against 45 measured lines in semiconductors, with none in an oxide. It found no mode for one. Its harmonic values of the rest were 2.0% off on average and 9% at worst, and its changes between defects in one host were 8% off, with the right sign in 269 of the 270 that were over 3%. HSE06 was about 2% off, and PBEsol and RPBE 3 to 4% too low. Over both H and heavier atoms, 45 isotope shifts were 4.6% off. Most of the measured lines were read in abstracts, reviews and tables, and no mode in a gap of the host's bands was among them.", "known_error": "No larger cell was tried in this host. In silicon, a cell of this size with this k-mesh mostly gave wavenumbers up to 3% lower than one of 216 sites, and another structure for H beside Pt or Ag. Harder PAW files at 950 eV changed 115 defects' modes by 0.5% on average and 7% at most. Moving every atom changed three defects' by at most 0.2%. A mode near a band's edge can count as local in one cell and not in another, and one can be missed if it's weakly localised, above all in a gap, or if it lies mostly on a displaced neighbour. Under 1,000 cm⁻¹ HSE06's values, which come from its forces, are now and then rough. ", "definitions": "A local mode here lies outside the perfect crystal's phonon bands (over 1% above their top, or in a gap and 2.5% clear of them), and has at least 30% of its kinetic energy on the light atoms and their neighbours. The defect's other atoms may have modes of their own, which are given apart, and only where they were calculated and lie over 2% above the bands. The point group is that of the atoms within about 3 Å of the defect, to 0.05 Å. Modes that it makes degenerate are given as one, at their mean, since the cell's shape and its k-points can split them, and can lower the point group too. Wavenumbers are harmonic unless they're called anharmonic, and are for each element's commonest isotope. Whether a mode shows in infrared absorption or Raman scattering isn't calculated. A light atom's force constants and own wavenumbers are with every other atom held, along its three principal axes, and aren't lines of a spectrum. Its quartiles are those of the wavenumbers among which its kinetic energy along that axis is shared once all atoms move. Inside the host's bands these are rough, since they rest mostly on the perfect crystal's force constants, and are no sharp lines. A small v is a vacancy.", "structure_in_r²SCAN": {"shape": "One Be lies on a 4-fold site of Ga, with 3 As at 2.27 Å and 1 Te at 2.51 Å. One Te lies on a 4-fold site of As, with 1 Be at 2.51 Å and 3 Ga at 2.67 Å. Those two atoms are 2.51 Å apart.", "point_group": "C3v", "atoms_Å": {"Be#1": "0.000 0.000 0.000", "As#2": "1.246 1.428 1.245", "As#3": "-1.429 -1.245 1.245", "As#4": "1.244 -1.245 -1.429", "Te#5": "-1.450 1.450 -1.450"}, "largest_force_left_eV/Å": 0.008}, "electrons_in_r²SCAN": {"net_spin_μB": 0, "least_gap_within_one_spin_at_the_k_point_eV": 1.71, "energies_of_other_net_spins_above_it_unrelaxed_with_64_sites_and_one_k_point_eV": {"2 μB": 1.66}}, "top_of_the_host's_phonon_bands_in_r²SCAN": "285 cm⁻¹, from the force constants of a perfect cell of 216 sites. Those lack the long-range field of the longest longitudinal optical waves, which may lie higher, or in a gap. Without that field a gap among the optical bands can also close, and a mode in it then isn't listed.", "local_modes": [{"r²SCAN_wavenumber_cm⁻¹": 499, "degeneracy": 2, "split_in_this_cell_into_cm⁻¹": [499, 499], "lies": "75% above the host's phonon bands", "shares_of_its_kinetic_energy": {"Be#1": 0.93, "As#2": 0.02, "As#3": 0.02, "As#4": 0.02}, "by_method_with_64_sites_and_one_k_point_cm⁻¹": {"r²SCAN": 509, "HSE06": 511, "PBEsol": 508, "RPBE": 525}, "methods'_range_as_%_of_their_mean": 3.3}, {"r²SCAN_wavenumber_cm⁻¹": 407, "degeneracy": 1, "lies": "43% above the host's phonon bands", "shares_of_its_kinetic_energy": {"Be#1": 0.94}, "moves_for_a_longest_of_1": {"Be#1": "0.58 -0.58 0.58"}, "changes_of_bonds_with_those_moves": {"Be#1–As#2": -0.3, "Be#1–As#3": -0.3, "Be#1–As#4": -0.3, "Be#1–Te#5": 1.03}, "direction_of_Be#1's_move": "0° from a ⟨111⟩ direction", "by_method_with_64_sites_and_one_k_point_cm⁻¹": {"r²SCAN": 403, "HSE06": 400, "PBEsol": 418, "RPBE": 432}, "methods'_range_as_%_of_their_mean": 7.8}], "light_atoms_in_r²SCAN": [{"atom": "Be#1", "neighbours_Å": {"As#2": 2.268, "As#3": 2.268, "As#4": 2.268, "Te#5": 2.512}, "principal_axes": [{"axis": "-0.58 -0.79 -0.21", "force_constant_eV/Å²": 7.73, "own_wavenumber_cm⁻¹": 483, "quartiles_cm⁻¹": [500, 500, 500]}, {"axis": "0.58 -0.21 -0.79", "force_constant_eV/Å²": 7.72, "own_wavenumber_cm⁻¹": 483, "quartiles_cm⁻¹": [500, 500, 500]}, {"axis": "0.58 -0.58 0.58", "force_constant_eV/Å²": 5.21, "own_wavenumber_cm⁻¹": 397, "quartiles_cm⁻¹": [410, 410, 410]}]}], "bonds_by_method_with_64_sites_and_one_k_point_Å": {"mean from Be#1 to As#2, As#3 and As#4": {"r²SCAN": 2.266, "HSE06": 2.258, "PBEsol": 2.257, "RPBE": 2.242}}, "host_crystal": {"primitive_cell_Å": ["2.8340 -2.8341 0.0000", "-2.8340 0.0000 -2.8340", "2.8340 2.8341 0.0000"], "supercell_matrices": {"64 sites": [[2, 4, 2], [2, 0, 2], [2, 0, -2]]}}, "run_times": ["r²SCAN relaxation, force constants and local modes, in VASP, in the small cell, on a 2×2×2 k-mesh (64 atoms): 2,214 s on 32 vCPUs (Intel Xeon).", "r²SCAN relaxation and displacements, in VASP, in the small cell (64 atoms): 671 s on 16 vCPUs (AMD EPYC).", "HSE06 relaxation and displacements, in VASP, in the small cell (64 atoms): 1,387 s on 32 vCPUs (AMD EPYC).", "PBEsol relaxation and displacements, in VASP, in the small cell (64 atoms): 312 s on 16 vCPUs (AMD EPYC).", "RPBE relaxation and displacements, in VASP, in the small cell (64 atoms): 264 s on 16 vCPUs (AMD EPYC).", "r²SCAN single point at another spin, in VASP, in the small cell (64 atoms): 125 s on 32 vCPUs (AMD EPYC)."]}